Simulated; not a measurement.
{"formula": "Sr3WN4", "space_group": "Pbca", "property": "Bader charges", "method": {"name": "r²SCAN, with Bader's analysis of the density", "program": "our DFT code", "known_error": "In our tests on over 100 crystals, our DFT code's and VASP's mean charges of an element differed by 0.01 e in the median, and by about 0.3 e at most, in perchlorates, where our DFT code's match a calculation with all the electrons."}, "notes": ["A Bader charge is not an oxidation state: in a salt it's usually smaller, and in an alloy it also counts how the atoms share the space.", "Our own script averages the atoms' charges, and gives any maximum of the density on a bond between two like atoms of a non-metal or metalloid to those atoms.", "The values leave out spin–orbit coupling.", "The remaining notes are on the crystal's structure and ground state.", "The gap in r²SCAN is typically 20 to 30% too narrow, by our tests."], "structure": {"cell": {"a": 9.749, "b": 11.584, "c": 10.536}, "sites": [["Sr", "8c", 0.0274, 0.1028, 0.1246], ["Sr", "8c", 0.1345, 0.6456, 0.0275], ["Sr", "8c", 0.1916, 0.1162, 0.7118], ["W", "8c", 0.19, 0.1122, 0.3992], ["N", "8c", 0.0575, 0.0073, 0.3415], ["N", "8c", 0.1106, 0.224, 0.5031], ["N", "8c", 0.1881, 0.5309, 0.5038], ["N", "8c", 0.2156, 0.6788, 0.2628]], "relaxed_in": "r²SCAN", "starting_structure": "a guess, made by putting other elements into a known structure and scaling its cell"}, "values": {"mean_charges_e": {"Sr": 1.5, "W": 2.25, "N": -1.69}, "mean_basin_volumes_Å3": {"Sr": 18.7, "W": 12.5, "N": 20.0}}, "ground_state": {"method": "r²SCAN", "program": "our DFT code", "energy_above_hull_meV_per_atom": 0, "magnetic_order": "none"}, "run_times": {"this_property": ["Our DFT code, r²SCAN single point with Bader charges (64 atoms, 36 k-points): 58 s on 16 vCPUs (Intel Xeon)."]}}